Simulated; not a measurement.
{"formula": "Rb2NbBr6", "space_group": "I4/mmm", "property": "orbital make-up of the electronic states", "method": {"name": "r²SCAN+rVV10, with Löwdin's projections of the states", "program": "our DFT code", "known_error": "In our tests on 61 crystals, our DFT code and VASP agreed within 0.05 eV on a centre and 1 point on a share nine times in ten, but another choice of orbitals often changes a share by 10 to 60% of itself, and typically moves a centre by 0.1 eV, or by 0.3 for an early metal's d and 0.7 for a metal's p."}, "notes": ["Our DFT code projects the states on free atoms' orbitals, made orthogonal by Löwdin's method, and our own script averages over energy, so counts and shares are approximate.", "A shell's centre is the mean energy of the middle 80% of its filled states, over all its element's atoms, and its marks are the means around their 10% and 90% points. Its count includes its share of the bonds, so a formally empty shell has one too.", "Energies are from the valence-band top, and states are counted down to −17 eV. A shell may have gaps between its marks, so its centre is a mean and needn't be a level. Weight in a distant band can pull a mark far out, and the centre too.", "The shares of the highest filled and the lowest empty state are means over any states that are degenerate with them. Those within 0.3 eV can differ, since a flatter band nearby can outweigh that state.", "The rest of the states lies in shells that aren't named, such as most elements' outer s, or in no orbital, as between the atoms. Most metals' empty p shells aren't projected on, so their neighbours' counts and shares take in part of that weight.", "These states are calculated without spin–orbit coupling, which would split Br 4p and Rb 4p.", "The remaining notes are on the crystal's structure and ground state.", "Without a U, the gap in r²SCAN+rVV10 of a compound with moments on an open d shell can be several times too narrow.", "r²SCAN+rVV10 can choose the wrong magnetic order, or give one to a crystal that really has none."], "structure": {"cell": {"a": 7.628, "c": 9.951}, "sites": [["Rb", "4d", 0, 0.5, 0.25], ["Nb", "2a", 0, 0, 0], ["Br", "4e", 0, 0, 0.2544], ["Br", "8h", 0.2412, 0.2412, 0]], "relaxed_in": "r²SCAN+rVV10", "starting_structure": "a guess, made by putting other elements into another crystal's structure, and relaxing or resizing it with learned potentials"}, "values": {"filled_shells": {"Rb 4p": {"electrons_per_atom": 6.0, "centre_eV": -10.9, "lower_mark_eV": -10.9, "upper_mark_eV": -10.9}, "Nb 4d": {"electrons_per_atom": 3.7, "centre_eV": null, "lower_mark_eV": null, "upper_mark_eV": 0.0}, "Br 4p": {"electrons_per_atom": 5.4, "centre_eV": -3.08, "lower_mark_eV": -4.5, "upper_mark_eV": -1.9}}, "shares_within_0.3_eV_of_the_valence_band_top_percent": {"Nb 4d": 68, "Br 4p": 28, "the rest": 4}, "shares_within_0.3_eV_of_the_conduction_band_bottom_percent": {"Nb 4d": 73, "Br 4p": 22, "the rest": 4}, "shares_of_the_highest_filled_state_percent": {"Nb 4d": 66, "Br 4p": 31, "the rest": 2}, "shares_of_the_lowest_empty_state_percent": {"Nb 4d": 77, "Br 4p": 18, "the rest": 6}}, "ground_state": {"method": "r²SCAN+rVV10", "program": "our DFT code", "energy_above_hull_meV_per_atom": 0, "magnetic_order": "antiferromagnetic"}, "notes_on_the_results": {"notes": ["Part of Nb 4d lies far down, among the s bands, which pull its lower mark down to −9.2 eV, and can pull its centre too, which comes out at −3.63 eV, so neither is given as a value.", "The highest energy at which Rb 4p holds most of the states is −10.84 eV, and the next band begins 5.35 eV above that."]}, "run_times": {"this_property": ["Our DFT code, r²SCAN+rVV10 single point with density of states (18 atoms, 48 k-points, 384-point k-mesh for the density of states, spin-polarised): 63 s on 16 vCPUs (Intel Xeon)."]}}